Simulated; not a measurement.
{"series": "The ideal strength of fcc Cu in shear on (1 1 1) along [1 1 -2], by pressure", "what_changes": "the hydrostatic pressure", "about": "These values are gathered from the members' own records, and the series may have further members that aren't given here. A pair of members is compared in the methods that have both. The methods disagree on it if two put it in opposite orders, each by more than any stated margin, and it's otherwise too close to tell if one is within that margin. Signs are counted likewise. A percentage is null where the mean size is within the margin. Agreement between methods doesn't show that they're right.", "quantities": [{"quantity": "the peak stress, in GPa", "methods_and_checks": [{"for": ["-2 GPa", "4 GPa", "8 GPa"], "about": "The ideal strength is the first peak of the true stress against the engineering strain, along a path that keeps the cell's periodicity and the symmetry that the load leaves. It is an upper bound for a crystal with no defects, and real ones usually fail far below it. Each functional followed its own path in VASP 6.6.1 (a patched build). Values of this sort haven't been checked against measurements."}, {"for": ["0 GPa"], "about": "The ideal strength is the first peak of the true stress against the engineering strain, along a path that keeps the cell's periodicity and the symmetry that the load leaves. It is an upper bound for a crystal with no defects, and real ones usually fail far below it. Each functional followed its own path in VASP 6.6.1 (a patched build). On the cases calculated so far, the main method missed its check against published measurements, most of them taken from abstracts or at second hand: a crystal's lowest limit in shear differed from the stress at an indenter's first pop-in by 38% (1.9 GPa) at the median of 22 crystals, and was the higher in 12, and the order was right in 83% of the pairs whose measurements differ by over 30%."}], "members": [{"member": "-2 GPa", "r2SCAN": 2.27, "PBEsol": 2.41, "RPBE": 1.89}, {"member": "0 GPa", "r2SCAN": 2.35, "PBEsol": 2.49, "RPBE": 1.98}, {"member": "4 GPa", "r2SCAN": 2.5, "PBEsol": 2.65, "RPBE": 2.15}, {"member": "8 GPa", "r2SCAN": 2.64, "PBEsol": 2.8, "RPBE": 2.31}], "agreement": {"margin": 0.2, "all methods": {"on_each_member's_sign": {"agree": 4, "disagree": 0}, "on_each_pair's_order": {"agree": 3, "disagree": 0, "too_close_to_tell": 3}}, "PBEsol against r2SCAN": {"on_each_member's_sign": {"agree": 4, "disagree": 0}, "on_each_pair's_order": {"agree": 3, "disagree": 0, "too_close_to_tell": 3}, "mean_difference": 0.147, "mean_absolute_difference_as_percent_of_the_mean_size": 6.0, "mean_absolute_difference_in_changes_between_members_as_percent_of_their_mean_size": 5.6}, "RPBE against r2SCAN": {"on_each_member's_sign": {"agree": 4, "disagree": 0}, "on_each_pair's_order": {"agree": 3, "disagree": 0, "too_close_to_tell": 3}, "mean_difference": -0.358, "mean_absolute_difference_as_percent_of_the_mean_size": 14.7, "mean_absolute_difference_in_changes_between_members_as_percent_of_their_mean_size": 13.5}}}, {"quantity": "the strain at the peak, in per cent", "methods_and_checks": [{"for": ["-2 GPa", "4 GPa", "8 GPa"], "about": "The ideal strength is the first peak of the true stress against the engineering strain, along a path that keeps the cell's periodicity and the symmetry that the load leaves. It is an upper bound for a crystal with no defects, and real ones usually fail far below it. Each functional followed its own path in VASP 6.6.1 (a patched build). Values of this sort haven't been checked against measurements."}, {"for": ["0 GPa"], "about": "The ideal strength is the first peak of the true stress against the engineering strain, along a path that keeps the cell's periodicity and the symmetry that the load leaves. It is an upper bound for a crystal with no defects, and real ones usually fail far below it. Each functional followed its own path in VASP 6.6.1 (a patched build). On the cases calculated so far, the main method missed its check against published measurements, most of them taken from abstracts or at second hand: a crystal's lowest limit in shear differed from the stress at an indenter's first pop-in by 38% (1.9 GPa) at the median of 22 crystals, and was the higher in 12, and the order was right in 83% of the pairs whose measurements differ by over 30%."}], "members": [{"member": "-2 GPa", "r2SCAN": 13.1, "PBEsol": 14.0, "RPBE": 14.0}, {"member": "0 GPa", "r2SCAN": 12.2, "PBEsol": 14.0, "RPBE": 14.0}, {"member": "4 GPa", "r2SCAN": 14.0, "PBEsol": 14.0, "RPBE": 14.0}, {"member": "8 GPa", "r2SCAN": 12.2, "PBEsol": 12.2, "RPBE": 14.0}], "agreement": {"margin": 2.0, "all methods": {"on_each_member's_sign": {"agree": 4, "disagree": 0}, "on_each_pair's_order": {"agree": 0, "disagree": 0, "too_close_to_tell": 6}}, "PBEsol against r2SCAN": {"on_each_member's_sign": {"agree": 4, "disagree": 0}, "on_each_pair's_order": {"agree": 0, "disagree": 0, "too_close_to_tell": 6}, "mean_difference": 0.675, "mean_absolute_difference_as_percent_of_the_mean_size": 5.2, "mean_absolute_difference_in_changes_between_members_as_percent_of_their_mean_size": null}, "RPBE against r2SCAN": {"on_each_member's_sign": {"agree": 4, "disagree": 0}, "on_each_pair's_order": {"agree": 0, "disagree": 0, "too_close_to_tell": 6}, "mean_difference": 1.13, "mean_absolute_difference_as_percent_of_the_mean_size": 8.7, "mean_absolute_difference_in_changes_between_members_as_percent_of_their_mean_size": null}}}]}